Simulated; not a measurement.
{"material": "amorphous Si₆₂Ta₂₀Mg₁₈ oxynitride with 36% N", "family": "silicate, aluminate and oxynitride glasses", "design": {"Al": 0, "Mg": 18, "Sr": 0, "La": 0, "Y": 0, "Sc": 0, "Ta": 20, "Ti": 0, "nitrogen": 36}, "nominal_atomic_percent": {"Si": 23.6, "Ta": 7.61, "Mg": 6.85, "O": 39.64, "N": 22.3}, "method": "One small cell of this glass, which a learned potential quenched from the melt. r²SCAN in the DFT code relaxed the atoms without spin, in a cell whose volume the potential had set, and HSE06 was run on the result. A gap lies between a cell's highest filled and lowest empty levels at Γ, so tail and defect states count. The formation energy is from the elements' crystals and O₂ and N₂ molecules, with no correction. The quench is many orders of magnitude faster than any real melt's, and the glass has no hydrogen or pores, so a deposited film may be denser or lighter. This composition may crystallise, unmix or lose nitrogen when it is really melted.", "check_against_measurements": "None of these values has been checked against measurements.", "atoms_in_the_cell": {"Mg": 6, "N": 18, "O": 32, "Si": 19, "Ta": 6}, "shows_crystalline_order": false, "formation_energy_ev_per_atom": -2.163, "r2scan_gap_ev": 2.922, "hse06_gap_ev": 3.836, "relaxation": {"converged": true, "steps": 8, "energy_change_ev": -0.31, "largest_force_left_ev_per_angstrom": 0.03}, "structure_from_the_learned_potential": {"cubic_cell_side_angstrom": 10.211, "positions_angstrom": {"Mg": [[3.142, 2.58, 8.48], [0.933, 0.452, 8.614], [8.023, 9.068, 7.971], [7.396, 4.806, 3.693], [5.875, 1.141, 6.019], [9.827, 5.527, 2.159]], "N": [[7.171, 1.548, 1.138], [8.225, 9.159, 1.881], [7.696, 5.331, 8.351], [3.802, 3.355, 6.513], [0.763, 2.295, 4.665], [5.792, 8.031, 2.558], [1.452, 4.639, 1.681], [9.647, 9.983, 4.786], [6.797, 0.303, 3.797], [1.332, 0.328, 2.576], [2.554, 6.699, 6.744], [4.944, 5.417, 7.838], [9.862, 5.216, 10.182], [3.269, 3.491, 3.858], [2.386, 4.744, 9.018], [4.356, 0.636, 2.009], [4.063, 5.568, 2.685], [4.138, 0.818, 4.876]], "O": [[7.292, 9.945, 6.334], [5.925, 3.555, 2.972], [1.909, 1.612, 7.189], [7.753, 8.102, 4.412], [7.006, 0.355, 8.975], [0.231, 7.47, 5.532], [2.371, 1.283, 9.946], [1.929, 9.298, 5.949], [1.243, 9.185, 10.115], [0.164, 7.422, 1.761], [9.058, 3.532, 6.497], [4.279, 8.688, 7.052], [4.698, 9.59, 9.574], [5.574, 4.903, 5.083], [8.209, 2.667, 8.897], [5.776, 6.139, 0.184], [10.194, 6.181, 7.693], [9.356, 0.461, 9.932], [4.797, 1.073, 7.576], [8.848, 7.663, 9.424], [0.903, 4.846, 5.609], [9.097, 1.426, 2.869], [6.517, 3.314, 6.918], [5.136, 2.107, 9.799], [3.666, 7.235, 9.18], [6.24, 7.721, 8.456], [9.207, 4.317, 3.909], [9.957, 9.408, 7.438], [3.302, 8.391, 1.534], [7.912, 6.308, 2.535], [3.783, 3.404, 1.21], [3.858, 8.268, 4.548]], "Si": [[1.254, 4.831, 0.032], [9.181, 6.066, 8.94], [3.138, 8.199, 6.004], [5.165, 4.255, 6.612], [7.94, 3.715, 7.673], [0.307, 9.068, 5.95], [3.281, 5.912, 8.172], [8.013, 1.367, 9.856], [10.054, 3.68, 5.141], [7.817, 0.562, 2.39], [7.475, 7.845, 2.805], [5.394, 0.749, 8.971], [2.888, 4.208, 2.339], [7.931, 9.664, 4.878], [4.699, 8.335, 8.547], [6.203, 6.067, 8.812], [0.917, 6.257, 6.386], [0.205, 0.955, 3.714], [4.69, 4.388, 3.785]], "Ta": [[5.266, 2.234, 1.528], [2.761, 2.13, 5.487], [4.819, 9.762, 3.591], [9.74, 8.663, 0.642], [2.483, 0.004, 1.168], [4.596, 7.019, 1.508]]}}, "structure_relaxed_by_dft": {"cubic_cell_side_angstrom": 10.211, "positions_angstrom": {"Mg": [[3.106, 2.608, 8.523], [0.927, 0.447, 8.6], [8.075, 9.116, 8.015], [7.405, 4.808, 3.681], [5.882, 1.122, 6.03], [9.83, 5.459, 2.159]], "N": [[7.167, 1.554, 1.133], [8.284, 9.161, 1.924], [7.703, 5.346, 8.342], [3.76, 3.396, 6.541], [0.771, 2.278, 4.703], [5.822, 8.061, 2.494], [1.478, 4.592, 1.662], [9.623, 9.961, 4.771], [6.79, 0.305, 3.813], [1.277, 0.333, 2.565], [2.549, 6.692, 6.737], [4.95, 5.427, 7.843], [9.851, 5.156, 10.164], [3.307, 3.449, 3.804], [2.388, 4.749, 9.016], [4.295, 0.685, 2.068], [4.098, 5.594, 2.687], [4.117, 0.836, 4.881]], "O": [[7.289, 9.904, 6.344], [5.955, 3.572, 2.995], [1.933, 1.578, 7.192], [7.699, 8.071, 4.421], [6.992, 0.382, 8.966], [0.218, 7.429, 5.511], [2.321, 1.32, 9.987], [1.922, 9.27, 5.869], [1.256, 9.185, 10.118], [0.173, 7.342, 1.705], [9.042, 3.536, 6.495], [4.238, 8.708, 7.061], [4.689, 9.591, 9.556], [5.574, 4.914, 5.096], [8.183, 2.692, 8.893], [5.79, 6.138, 0.189], [10.197, 6.166, 7.697], [9.352, 0.476, 9.872], [4.803, 1.097, 7.574], [8.871, 7.649, 9.444], [0.917, 4.814, 5.625], [9.067, 1.472, 2.893], [6.503, 3.323, 6.904], [5.114, 2.086, 9.833], [3.671, 7.229, 9.182], [6.234, 7.733, 8.439], [9.207, 4.303, 3.919], [9.985, 9.37, 7.408], [3.29, 8.407, 1.569], [7.941, 6.295, 2.528], [3.882, 3.481, 1.147], [3.922, 8.266, 4.556]], "Si": [[1.253, 4.823, 0.032], [9.194, 6.056, 8.949], [3.141, 8.186, 5.982], [5.149, 4.265, 6.616], [7.927, 3.731, 7.661], [0.306, 9.03, 5.914], [3.275, 5.905, 8.172], [8.012, 1.378, 9.847], [10.061, 3.666, 5.141], [7.814, 0.569, 2.389], [7.497, 7.827, 2.795], [5.384, 0.754, 8.97], [2.943, 4.234, 2.298], [7.913, 9.63, 4.882], [4.685, 8.336, 8.535], [6.21, 6.077, 8.818], [0.913, 6.237, 6.381], [0.169, 0.974, 3.735], [4.7, 4.409, 3.788]], "Ta": [[5.253, 2.253, 1.566], [2.744, 2.144, 5.525], [4.792, 9.798, 3.637], [9.791, 8.646, 0.679], [2.437, 0.018, 1.162], [4.61, 7.059, 1.507]]}}, "run_times": ["a learned potential's quench at 7 K/ps in LAMMPS, 4 melts to a run, 4 runs (397 to 401 atoms): 3,838 to 3,913 s each on 4 vCPUs (AMD EPYC).", "a learned potential's quench of 6 small cells in LAMMPS (81 atoms): 254 s on 4 vCPUs (AMD EPYC).", "r²SCAN relaxation, 6 runs (79 to 81 atoms): 20 to 125 s each on 16 vCPUs (AMD EPYC, Intel Xeon).", "r²SCAN single point, 6 runs (79 to 81 atoms): 9 to 13 s each on 16 vCPUs (AMD EPYC, Intel Xeon).", "HSE06 single point, 6 runs (79 to 81 atoms): 28 to 44 s each on 16 vCPUs (Intel Xeon)."]}